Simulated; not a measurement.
{"material": "I-42m Cu₂HgSiTe₄(001) on I4/mmm Ba₂PbO₄(001)", "family": "junctions of semiconductors and insulators", "design": {"substrate": "Ba2PbO4", "film": "Cu2HgSiTe4", "fit": 1}, "method": "One abrupt interface between two stoichiometric slabs in vacuum, at 0 K, with the film strained to the substrate. Indices are on the axes of each space group's standard setting. Each crystal was relaxed beforehand in r²SCAN+rVV10 in VASP. The learned potential PET-MAD ranked its faces and endings, and with D3 chose the arrangement, and but for magnetic metals and some other magnets set the film's thinning and inner displacements and each slab's far face, which DFT holds as they are. r²SCAN+rVV10 in our DFT code (PAW, 480 eV, dipole correction) relaxed up to 6 Å on each side of the interface, and the same atoms of each slab alone, for up to three pairs of endings. The values are those of the pair with the highest work of separation less the cost of its two cuts, which is the potential's less what the bare slabs gain in DFT. Band edges are those of the unstrained bulk crystals in HSE06, plus any spin–orbit shift from r²SCAN in VASP, lined up by the atoms' potentials in each slab's middle, and followed to the interface along any field there.", "check_against_measurements": {"summary": "The valence offsets were compared with published measurements on 103 pairs, whatever face was measured, and the conduction offsets on 40, many of them derived from measured gaps. They were 0.91 and 0.93 eV off (root mean square). Half of the valence offsets were within 0.38 eV, but 19 missed by over 1 eV, and the worst by 3.9 eV. Sorted afterwards, those with a face that is said to be made neutral by a partly filled plane, or with a warning of a field, did no better than predicting no change, and those with a gap of over 6 eV were about 1.2 eV off. The work and the dipole are unchecked. About a fifth of the library was added after this comparison: most of its magnets, ordered alloys and semimetals, every crystal of over 24 atoms, and those with Pr, Nd or a noble gas.", "properties": {"valence offset": {"bar": "missed, with a mean error in a change of 0.92 eV, against a bar of 0.35 and 1.76 for predicting no change", "least_change_taken_as_resolved": "0.95 eV"}, "conduction offset": {"bar": "missed, with a mean error in a change of 0.70 eV, against a bar of 0.35 and 1.42 for predicting no change", "least_change_taken_as_resolved": "0.95 eV"}}}, "warnings": ["Spin–orbit coupling may close or invert Cu₂HgSiTe₄'s gap, which these edges don't allow for, so they may be out by a few tenths of an eV.", "Nothing tests how far the two crystals would react in time, or whether this interface could be grown. Other faces, endings or oxygen contents can give very different values."], "caution": "Some of these results are doubtful; see the notes after them.", "substrate": {"formula": "Ba2PbO4", "space_group": "I4/mmm", "lattice_lengths_A": [4.31, 4.31, 13.245], "face": "(001)", "cells_in_the_ending": 1, "outer_planes_before_relaxing": "BaO, PbO₂ at 2.2 Å", "on_the_relaxed_bare_face": "each element's outermost atom lies at a depth of 0.0 Å for O, 0.2 Å for Ba and 2.1 Å for Pb", "hse06_gap_eV": 2.41, "r2scan_rvv10_gap_without_spin_orbit_coupling_eV": 1.74, "spin_orbit_coupling_included": true, "bare_ionisation_energy_eV": 4.82, "bare_electron_affinity_eV": 2.41}, "film": {"formula": "Cu2HgSiTe4", "space_group": "I-42m", "lattice_lengths_A": [6.121, 6.121, 11.793], "face": "(001)", "cells_in_the_ending": 1, "outer_planes_before_relaxing": "Cu, Te₂ at 1.4 Å, HgSi at 2.9 Å (the cut goes through a plane of Cu₂, and leaves it partly filled, with Cu)", "on_the_relaxed_bare_face": "each element's outermost atom lies at a depth of 0.0 Å for Cu, 0.1 Å for Te, 1.6 Å for Hg and 1.7 Å for Si", "note": "The lattice lengths are the unstrained crystal's, and the bare levels the strained film's.", "hse06_gap_eV": 0.69, "r2scan_rvv10_gap_without_spin_orbit_coupling_eV": 0.3, "spin_orbit_coupling_included": true, "bare_ionisation_energy_eV": 4.78, "bare_electron_affinity_eV": 4.09}, "fit": "1 cell of Cu₂HgSiTe₄(001) on 2 of Ba₂PbO₄(001), with [100] along [1-10], in 37.2 Å² and 74 atoms; the film is strained by −0.4% and −0.4% in the plane and +0.6% along its normal", "values": {"valence_offset_eV": 1.79, "conduction_offset_eV": 0.08, "work_of_separation_J_per_m2": 0.75, "shortest_distance_across_A": 1.89, "interface_dipole_eV": 1.76, "alignment": "between types I and II, as the two conduction edges are nearly level"}, "standard_errors": {}, "definitions": {"valence_offset_eV": "The film's valence edge less the substrate's.", "conduction_offset_eV": "The film's conduction edge less the substrate's.", "work_of_separation_J_per_m2": "The energy to part the interface into two relaxed slabs, with the film still strained.", "shortest_distance_across_A": "The shortest distance between an atom of the substrate and one of the film.", "interface_dipole_eV": "How far joining raises the film's levels against the substrate's, from where a common vacuum level puts them."}, "search": ["the learned potential PET-MAD, with D3's dispersion, relaxed 32 placings, and has a work of separation of 0.76 J/m² for this one", "Ba₂PbO₄ ends, before relaxing and in one cell of its face, in BaO, PbO₂ at 2.2 Å", "Cu₂HgSiTe₄ ends, before relaxing and in one cell of its face, in Cu, Te₂ at 1.4 Å, HgSi at 2.9 Å (the cut goes through a plane of Cu₂, and leaves it partly filled, with Cu)"], "other_endings": [], "bonding": "shortest distance across 1.89 Å (Cu–O, the film's atom first); contacts within 1.17 times their covalent radii and 0.7 Å of both atoms' shortest: Cu–O 2.7 per nm² at 1.89 Å, Te–Ba 10.8 per nm² at 3.63–4.00 Å", "structure": {"cell_A": [[4.31, 4.31, 0.0], [-4.31, 4.31, 0.0], [0.0, 0.0, 56.0]], "symbols": "O Ba Pb O O Ba O O Ba Pb O O Ba O O Ba Pb O O Ba O O Ba Pb O O Ba O O Ba Pb O O Ba O O Ba Pb O O Ba O Cu Te Te Hg Si Te Te Cu Cu Te Te Hg Si Te Te Cu Cu Te Te Hg Si Te Te Cu Cu Te Te Hg Si Te Te Cu", "substrate_atoms": 42, "positions_from_the_learned_potential_A": [[4.3, 4.31, 7.21], [-2.16, 6.46, 7.42], [4.31, 4.31, 9.33], [2.15, 4.31, 9.33], [-0.01, 6.47, 9.32], [2.15, 2.15, 11.26], [-0.0, 0.01, 11.49], [2.16, 2.16, 13.79], [4.31, 4.31, 14.03], [2.16, 2.16, 15.95], [-0.0, 6.47, 15.95], [2.16, 4.31, 15.95], [0.0, 0.0, 17.87], [2.16, 2.16, 18.11], [0.03, 0.26, 20.39], [2.09, 2.14, 20.63], [-4.3, 4.32, 22.54], [-2.17, 4.23, 22.66], [0.09, 2.12, 22.93], [-2.01, 6.44, 24.54], [-0.02, 8.23, 24.77], [-0.01, 4.31, 7.21], [2.15, 6.46, 7.42], [-0.0, 4.31, 9.33], [-2.16, 4.31, 9.33], [-0.01, 2.16, 9.32], [2.15, 6.46, 11.26], [-0.0, 4.32, 11.49], [-2.16, 2.16, 13.79], [-0.0, 4.31, 14.03], [2.16, 6.47, 15.95], [-0.0, 2.16, 15.95], [-2.16, 4.31, 15.95], [0.0, 4.31, 17.87], [2.16, 6.47, 18.11], [-0.01, 4.09, 20.46], [-2.1, 2.15, 20.64], [0.01, 4.3, 22.59], [2.19, 4.36, 22.6], [-0.05, 6.49, 22.31], [2.07, 6.43, 24.54], [0.02, 4.64, 24.65], [0.22, 4.4, 48.79], [-2.18, 4.65, 48.76], [2.62, 4.13, 48.76], [-1.94, 2.23, 47.26], [-1.94, 6.55, 47.09], [0.37, 2.25, 45.53], [0.07, 6.54, 45.53], [-4.1, 4.39, 44.17], [0.21, 4.39, 44.17], [2.37, 4.57, 42.81], [-1.94, 4.21, 42.81], [-1.93, 6.54, 41.21], [-1.94, 2.23, 41.21], [0.4, 6.55, 39.6], [0.04, 2.24, 39.6], [0.21, 4.39, 38.24], [-4.1, 4.39, 38.24], [-1.94, 4.57, 36.88], [2.37, 4.21, 36.88], [-1.93, 2.23, 35.28], [-1.94, 6.54, 35.28], [0.4, 2.23, 33.67], [0.04, 6.55, 33.67], [-4.1, 4.39, 32.31], [0.21, 4.39, 32.31], [2.37, 4.54, 30.95], [-1.94, 4.23, 30.96], [-1.98, 6.51, 29.26], [-1.97, 2.23, 29.38], [0.42, 6.54, 27.78], [-0.05, 2.42, 27.73], [0.04, 0.26, 26.51]], "relaxed_positions_A": [[4.3, 4.31, 7.21], [-2.16, 6.46, 7.42], [4.31, 4.31, 9.33], [2.15, 4.31, 9.33], [-0.01, 6.47, 9.32], [2.15, 2.15, 11.26], [-0.0, 0.01, 11.49], [2.16, 2.16, 13.79], [4.31, 4.31, 14.03], [2.16, 2.16, 15.95], [0.0, 6.47, 15.95], [2.16, 4.31, 15.95], [0.0, 0.0, 17.87], [2.16, 2.16, 18.11], [0.02, 0.25, 20.39], [2.09, 2.15, 20.66], [-4.3, 4.31, 22.54], [-2.16, 4.25, 22.62], [0.08, 2.13, 22.87], [-2.01, 6.43, 24.54], [-0.01, 8.26, 24.74], [-0.01, 4.31, 7.21], [2.15, 6.46, 7.42], [-0.0, 4.31, 9.33], [-2.16, 4.31, 9.33], [-0.01, 2.16, 9.32], [2.15, 6.46, 11.26], [-0.0, 4.32, 11.49], [-2.16, 2.16, 13.79], [0.0, 4.31, 14.03], [2.16, 6.47, 15.95], [0.0, 2.16, 15.95], [-2.16, 4.31, 15.95], [0.0, 4.31, 17.87], [2.16, 6.47, 18.11], [0.0, 4.1, 20.45], [-2.08, 2.15, 20.66], [0.01, 4.31, 22.58], [2.19, 4.34, 22.59], [-0.04, 6.49, 22.31], [2.08, 6.43, 24.54], [0.01, 4.64, 24.64], [0.21, 4.41, 48.75], [-2.2, 4.66, 48.72], [2.61, 4.14, 48.72], [-1.96, 2.24, 47.22], [-1.96, 6.56, 47.05], [0.35, 2.26, 45.48], [0.05, 6.55, 45.49], [-4.12, 4.4, 44.13], [0.2, 4.41, 44.13], [2.35, 4.58, 42.76], [-1.96, 4.22, 42.77], [-1.95, 6.55, 41.16], [-1.96, 2.25, 41.16], [0.38, 6.56, 39.55], [0.02, 2.25, 39.56], [0.19, 4.4, 38.2], [-4.12, 4.41, 38.2], [-1.96, 4.58, 36.83], [2.35, 4.22, 36.84], [-1.95, 2.24, 35.23], [-1.96, 6.56, 35.23], [0.38, 2.25, 33.62], [0.02, 6.56, 33.63], [-4.12, 4.4, 32.27], [0.2, 4.41, 32.27], [2.35, 4.56, 30.91], [-1.96, 4.24, 30.91], [-2.03, 6.55, 29.27], [-1.98, 2.25, 29.33], [0.38, 6.49, 27.75], [-0.06, 2.38, 27.66], [0.07, 0.15, 26.55]], "largest_force_eV_per_A": 0.028}, "notes_on_the_results": {"known_limit": "Our DFT code often warns that a k-mesh, which is shifted off Γ, lacks the crystal's symmetry. For 107 bulk crystals with that warning, the HSE06 gaps were within 0.1 eV of VASP's. Its effect on the slabs is untested. ", "warnings": ["Cu₂HgSiTe₄'s bare levels, and so the dipole, are those of its partly filled plane, and may be far from a real surface's. So may the line-up, where the crystals hardly bond.", "Alone, the slab of Cu₂HgSiTe₄ has rearranged, moving an atom of Cu by 1.3 Å. Its bare levels are that slab's, and the work is measured against it."]}, "run_times": ["structure search with the learned potential PET-MAD and D3 (74 atoms): 215 s on 16 vCPUs (AMD EPYC).", "r²SCAN+rVV10 potentials and edges of a bulk crystal in our DFT code, 2 runs (7 to 8 atoms): 9 to 10 s each on 16 vCPUs (AMD EPYC, Intel Xeon).", "HSE06 band edges of a bulk crystal in our DFT code, 2 runs (7 to 8 atoms): 12 to 24 s each on 16 vCPUs (AMD EPYC, Intel Xeon).", "r²SCAN+rVV10 relaxation of a slab in our DFT code, 3 runs (32 to 74 atoms): 49 to 482 s each on 16 vCPUs (AMD EPYC).", "r²SCAN+rVV10 single point of a slab in our DFT code, 3 runs (32 to 74 atoms): 20 to 97 s each on 16 vCPUs (AMD EPYC)."]}